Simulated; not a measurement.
{"series": "Adsorption of the hydrides of group 16 on Si(100)-(2×1), with one OH and one H on each dimer, and every OH on the same side of the row, beyond DFT", "what_changes": "the element", "about": "These values are gathered from the members' own records, and the series may have further members that aren't given here. A pair of members is compared in the methods that have both. The methods disagree on it if two put it in opposite orders, each by more than any stated margin, and it's otherwise too close to tell if one is within that margin. Signs are counted likewise. A percentage is null where the mean size is within the margin. Agreement between methods doesn't show that they're right.", "quantities": [{"quantity": "adsorption energy, in eV", "methods_and_checks": ["Plane-wave PAW DFT, with one adsorbate in a periodic slab's cell. A learned potential proposed the poses, r²SCAN+rVV10 relaxed the best, and the other functionals took its lowest structure, which they relaxed again on metals and left as it was elsewhere, so another form may be lower in them. Each value is for the lowest structure found in which the adsorbate stays whole, counted from the clean slab and the free adsorbate, and is negative for binding. A member that reacted in every start, or in effect in its lowest structure, is missing. Reactions weren't searched for and no barrier was calculated, so a member with no remark on a lower product may be only metastable too. Members can also differ in their cell, as each one's coverage shows, and unlike surfaces in their slab's thickness and in how fully they're ended. The methods beyond DFT are single points on r²SCAN+rVV10's structures. The RPA takes the whole slab and PBEsol's orbitals, and rSE adds renormalised single excitations. A CCSD(T)-corrected value is RPA+rSE's on the slab, or failing that r²SCAN+rVV10's, plus CCSD(T)'s difference from it on a capped cluster."], "members": [{"member": "H2O", "note": "0.8 per nm²; hydrogen-bonded; counted from a metastable form of the clean slab; in r²SCAN+rVV10 its class is unchecked against measurements; in CCSD(T) its class is unchecked against measurements", "CCSD(T)-corrected": -0.62, "RPA+rSE": -0.68, "RPA": -0.53, "r²SCAN+rVV10": -0.7, "rev-vdW-DF2": -0.66, "RPBE-D3": -0.58, "HSE06-D3": -0.66, "ωB97M-V": -0.63}, {"member": "H2S", "note": "0.8 per nm²; hydrogen-bonded; counted from a metastable form of the clean slab; in r²SCAN+rVV10 its class is unchecked against measurements; in CCSD(T) its class is unchecked against measurements", "CCSD(T)-corrected": -0.38, "RPA+rSE": -0.42, "RPA": -0.29, "r²SCAN+rVV10": -0.42, "rev-vdW-DF2": -0.42, "RPBE-D3": -0.39, "HSE06-D3": -0.47, "ωB97M-V": -0.37}], "agreement": {"margin": 0.05, "all methods": {"on_each_member's_sign": {"agree": 2, "disagree": 0}, "on_each_pair's_order": {"agree": 1, "disagree": 0}}, "RPA+rSE against CCSD(T)-corrected": {"on_each_member's_sign": {"agree": 2, "disagree": 0}, "on_each_pair's_order": {"agree": 1, "disagree": 0}, "mean_difference": -0.05, "mean_absolute_difference_as_percent_of_the_mean_size": 10.0, "mean_absolute_difference_in_changes_between_members_as_percent_of_their_mean_size": 8.3}, "RPA against CCSD(T)-corrected": {"on_each_member's_sign": {"agree": 2, "disagree": 0}, "on_each_pair's_order": {"agree": 1, "disagree": 0}, "mean_difference": 0.09, "mean_absolute_difference_as_percent_of_the_mean_size": 18.0, "mean_absolute_difference_in_changes_between_members_as_percent_of_their_mean_size": 0.0}, "r²SCAN+rVV10 against CCSD(T)-corrected": {"on_each_member's_sign": {"agree": 2, "disagree": 0}, "on_each_pair's_order": {"agree": 1, "disagree": 0}, "mean_difference": -0.06, "mean_absolute_difference_as_percent_of_the_mean_size": 12.0, "mean_absolute_difference_in_changes_between_members_as_percent_of_their_mean_size": 16.7}, "rev-vdW-DF2 against CCSD(T)-corrected": {"on_each_member's_sign": {"agree": 2, "disagree": 0}, "on_each_pair's_order": {"agree": 1, "disagree": 0}, "mean_difference": -0.04, "mean_absolute_difference_as_percent_of_the_mean_size": 8.0, "mean_absolute_difference_in_changes_between_members_as_percent_of_their_mean_size": 0.0}, "RPBE-D3 against CCSD(T)-corrected": {"on_each_member's_sign": {"agree": 2, "disagree": 0}, "on_each_pair's_order": {"agree": 1, "disagree": 0}, "mean_difference": 0.015, "mean_absolute_difference_as_percent_of_the_mean_size": 5.0, "mean_absolute_difference_in_changes_between_members_as_percent_of_their_mean_size": 20.8}, "HSE06-D3 against CCSD(T)-corrected": {"on_each_member's_sign": {"agree": 2, "disagree": 0}, "on_each_pair's_order": {"agree": 1, "disagree": 0}, "mean_difference": -0.065, "mean_absolute_difference_as_percent_of_the_mean_size": 13.0, "mean_absolute_difference_in_changes_between_members_as_percent_of_their_mean_size": 20.8}, "ωB97M-V against CCSD(T)-corrected": {"on_each_member's_sign": {"agree": 2, "disagree": 0}, "on_each_pair's_order": {"agree": 1, "disagree": 0}, "mean_difference": 0.0, "mean_absolute_difference_as_percent_of_the_mean_size": 2.0, "mean_absolute_difference_in_changes_between_members_as_percent_of_their_mean_size": 8.3}}}]}